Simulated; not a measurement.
{"material": "amorphous Si₅₁Y₃₉Ti₁₀ oxynitride with 37% N", "family": "silicate, aluminate and oxynitride glasses", "design": {"Al": 0, "Mg": 0, "Sr": 0, "La": 0, "Y": 39, "Sc": 0, "Ta": 0, "Ti": 10, "nitrogen": 37}, "nominal_atomic_percent": {"Si": 20.21, "Y": 15.46, "Ti": 3.96, "O": 38.03, "N": 22.34}, "method": "One small cell of this glass, which a learned potential quenched from the melt. r²SCAN in the DFT code relaxed the atoms without spin, in a cell whose volume the potential had set, and HSE06 was run on the result. A gap lies between a cell's highest filled and lowest empty levels at Γ, so tail and defect states count. The formation energy is from the elements' crystals and O₂ and N₂ molecules, with no correction. The quench is many orders of magnitude faster than any real melt's, and the glass has no hydrogen or pores, so a deposited film may be denser or lighter. This composition may crystallise, unmix or lose nitrogen when it is really melted.", "check_against_measurements": "None of these values has been checked against measurements.", "atoms_in_the_cell": {"N": 18, "O": 31, "Si": 17, "Ti": 3, "Y": 12}, "shows_crystalline_order": false, "formation_energy_ev_per_atom": -2.549, "r2scan_gap_ev": 2.642, "hse06_gap_ev": 3.809, "relaxation": {"converged": true, "steps": 10, "energy_change_ev": -0.17, "largest_force_left_ev_per_angstrom": 0.023}, "structure_from_the_learned_potential": {"cubic_cell_side_angstrom": 10.175, "positions_angstrom": {"N": [[3.967, 9.844, 9.829], [5.841, 0.685, 8.029], [2.67, 1.959, 0.813], [1.738, 7.244, 9.409], [1.012, 6.323, 5.507], [5.473, 10.103, 4.381], [8.281, 0.299, 5.049], [9.522, 8.925, 9.633], [6.747, 8.322, 8.777], [7.767, 1.226, 2.914], [3.536, 0.676, 6.247], [6.622, 3.524, 2.051], [6.059, 6.172, 3.061], [5.331, 4.563, 4.687], [1.398, 0.153, 9.04], [9.137, 1.173, 7.675], [7.905, 3.283, 5.123], [3.365, 2.18, 8.454]], "O": [[1.704, 8.94, 1.275], [3.708, 1.961, 3.621], [5.01, 8.131, 1.57], [0.565, 8.152, 3.805], [4.281, 7.322, 4.964], [6.984, 4.59, 7.113], [4.061, 4.501, 2.106], [3.548, 8.018, 7.372], [0.517, 2.706, 9.375], [5.451, 2.696, 6.585], [7.915, 1.708, 0.135], [7.36, 6.742, 0.983], [1.76, 5.916, 2.871], [0.641, 10.073, 5.991], [5.503, 3.787, 9.493], [2.462, 4.689, 10.133], [2.758, 9.851, 3.892], [0.145, 1.11, 1.189], [6.688, 6.892, 5.727], [8.715, 8.677, 6.957], [0.525, 3.712, 1.686], [0.22, 4.394, 7.152], [5.814, 0.857, 1.142], [0.036, 2.013, 4.094], [7.272, 8.674, 2.952], [2.601, 5.514, 7.521], [8.404, 4.51, 9.87], [8.777, 6.55, 8.256], [4.344, 6.414, 9.36], [9.324, 5.831, 3.682], [2.095, 3.676, 5.566]], "Si": [[2.857, 0.896, 9.534], [3.083, 6.852, 8.401], [8.456, 8.154, 8.517], [9.216, 10.141, 6.436], [5.518, 4.494, 2.898], [7.066, 10.085, 3.824], [6.394, 3.736, 5.749], [8.574, 1.94, 4.329], [1.565, 4.994, 6.359], [5.525, 6.326, 4.704], [3.962, 0.698, 4.612], [1.117, 8.775, 9.88], [0.984, 2.455, 0.758], [0.615, 6.538, 3.865], [7.016, 1.92, 1.553], [6.442, 7.517, 2.099], [4.534, 1.544, 7.326]], "Ti": [[5.79, 9.849, 9.584], [9.642, 0.714, 9.471], [3.774, 3.487, 10.02]], "Y": [[1.343, 1.854, 7.03], [2.23, 8.41, 5.566], [7.307, 2.647, 8.372], [8.421, 4.877, 1.868], [3.922, 10.11, 1.911], [6.608, 5.871, 9.172], [5.559, 8.755, 6.549], [3.111, 6.577, 1.16], [2.252, 3.623, 3.329], [8.718, 5.675, 6.02], [0.509, 10.157, 3.102], [0.286, 5.055, 9.242]]}}, "structure_relaxed_by_dft": {"cubic_cell_side_angstrom": 10.175, "positions_angstrom": {"N": [[4.009, 9.841, 9.815], [5.841, 0.699, 8.025], [2.678, 1.932, 0.801], [1.711, 7.215, 9.363], [1.036, 6.36, 5.543], [5.452, 10.116, 4.336], [8.235, 0.29, 5.072], [9.522, 8.934, 9.622], [6.737, 8.31, 8.726], [7.79, 1.218, 2.911], [3.536, 0.675, 6.234], [6.656, 3.513, 2.058], [6.145, 6.151, 3.079], [5.324, 4.575, 4.693], [1.412, 0.115, 9.033], [9.14, 1.141, 7.686], [7.864, 3.263, 5.138], [3.356, 2.164, 8.45]], "O": [[1.746, 8.868, 1.241], [3.742, 1.989, 3.61], [4.964, 8.08, 1.637], [0.567, 8.164, 3.811], [4.275, 7.336, 4.915], [6.961, 4.634, 7.106], [4.095, 4.524, 2.111], [3.535, 7.991, 7.351], [0.508, 2.672, 9.388], [5.453, 2.709, 6.617], [7.906, 1.681, 0.123], [7.348, 6.767, 0.966], [1.746, 5.931, 2.884], [0.622, 10.085, 5.995], [5.491, 3.775, 9.488], [2.467, 4.666, 10.152], [2.722, 9.903, 3.88], [0.154, 1.092, 1.206], [6.685, 6.926, 5.706], [8.757, 8.632, 6.931], [0.557, 3.681, 1.713], [0.244, 4.389, 7.145], [5.806, 0.862, 1.145], [0.004, 1.99, 4.143], [7.261, 8.684, 2.917], [2.64, 5.466, 7.525], [8.423, 4.516, 9.898], [8.78, 6.545, 8.274], [4.337, 6.445, 9.37], [9.328, 5.852, 3.729], [2.097, 3.697, 5.538]], "Si": [[2.858, 0.878, 9.53], [3.089, 6.824, 8.388], [8.44, 8.152, 8.5], [9.197, 10.119, 6.431], [5.554, 4.495, 2.903], [7.052, 10.084, 3.805], [6.374, 3.754, 5.767], [8.549, 1.927, 4.356], [1.591, 5.002, 6.358], [5.524, 6.336, 4.692], [3.958, 0.718, 4.597], [1.122, 8.757, 9.851], [0.988, 2.431, 0.77], [0.62, 6.552, 3.896], [7.023, 1.903, 1.552], [6.431, 7.509, 2.104], [4.526, 1.548, 7.319]], "Ti": [[5.814, 9.885, 9.589], [9.628, 0.706, 9.473], [3.766, 3.466, 10.003]], "Y": [[1.31, 1.848, 7.031], [2.233, 8.453, 5.567], [7.286, 2.653, 8.387], [8.404, 4.904, 1.892], [3.934, 10.114, 1.922], [6.602, 5.888, 9.179], [5.562, 8.754, 6.578], [3.081, 6.659, 1.152], [2.326, 3.668, 3.309], [8.699, 5.725, 6.02], [0.459, 10.166, 3.113], [0.289, 5.05, 9.224]]}}, "run_times": ["a learned potential's quench at 7 K/ps in LAMMPS, 4 melts to a run, 4 runs (399 to 401 atoms): 3,948 to 4,021 s each on 4 vCPUs (AMD EPYC).", "a learned potential's quench of 6 small cells in LAMMPS (81 atoms): 210 s on 4 vCPUs (AMD EPYC).", "r²SCAN relaxation, 6 runs (78 to 83 atoms): 50 to 83 s each on 16 vCPUs (Intel Xeon).", "r²SCAN single point, 6 runs (78 to 83 atoms): 6 to 14 s each on 16 vCPUs (Intel Xeon).", "HSE06 single point, 6 runs (78 to 83 atoms): 15 to 43 s each on 16 vCPUs (Intel Xeon)."]}